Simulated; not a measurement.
{"formula": "Fr2LiSbBr6", "space_group": "Fm-3m", "property": "effective masses", "method": {"name": "r²SCAN+rVV10 without spin–orbit coupling or phonons, as the bare bands' conductivity masses, averaged over each edge's carriers at 300 K", "program": "The DFT code and BoltzTraP2 26.3.1", "known_error": "In our tests against HSE06 with spin–orbit coupling, r²SCAN's mean masses were 8% off for the electrons of 12 semiconductors and 13% off for the holes of nine, which were mostly too light."}, "notes": ["The distance to the next band is the least at one k-point, among the states within 0.1 eV of the edge.", "Spin–orbit coupling on its heavy atoms can change the masses markedly.", "The remaining notes are on the crystal's structure and ground state.", "Nearly all the compounds of Fr from which the hull is built are copies of like elements' compounds, so a missing competing phase is likelier than usual.", "The gap of a halide in r²SCAN+rVV10 is typically 25 to 35% too narrow, by our tests."], "values": {"electron_mass_mₑ": 0.52, "electron_density_of_states_mass_mₑ": 1.4, "effective_density_of_conduction_states_at_300_K_per_cm3": 4.2e+19, "conduction_bottom_at": "L", "distance_to_the_next_conduction_band_eV": 0.91, "hole_mass_mₑ": 1.2, "hole_density_of_states_mass_mₑ": 5.0, "effective_density_of_valence_states_at_300_K_per_cm3": 2.8e+20, "valence_top_at": "X", "distance_to_the_next_valence_band_eV": 0.67}, "structure": {"cell": {"a": 11.047}, "sites": [["Fr", "8c", 0.25, 0.25, 0.25], ["Li", "4a", 0, 0, 0], ["Sb", "4b", 0.5, 0.5, 0.5], ["Br", "24e", 0.2471, 0, 0]], "relaxed_in": "r²SCAN+rVV10", "starting_structure": "a guess, made by putting other elements into another crystal's structure, with its cell estimated from like compounds, by learned potentials and a fit to DFT's volumes"}, "ground_state": {"method": "r²SCAN+rVV10", "program": "dft", "energy_above_hull_meV_per_atom": 8, "magnetic_order": "none"}, "run_times": {"this_property": ["r²SCAN+rVV10 single point with band energies (10 atoms, 3×3×3 k-mesh, bands at 16 k-points): 13 s on 4 vCPUs (AMD EPYC).", "r²SCAN+rVV10 single point with band energies, 4 runs (10 atoms, 3×3×3 k-mesh): from 18 s (bands at 96 k-points) to 57 s (bands at 320 k-points) on 16 vCPUs (Intel Xeon), summing to 2.5 min.", "BoltzTraP2, band interpolation and Boltzmann transport (10 atoms, 4 bands, 314 irreducible k-points): 3 s on 4 vCPUs (AMD EPYC).", "Together these used 42 vCPU-minutes."]}}